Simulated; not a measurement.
{"property": "local vibrational modes of a defect", "host": "β-Ga₂O₃", "formula": "Ga2O3", "defect": "C on a site of O", "symbol": "C_O", "charge": "-2", "space_group_of_the_host": "C2/m", "series": ["Local modes of an atom on a site of O in β-Ga₂O₃", "Local modes of C_O in β-Ga₂O₃, by charge", "Local modes of C_O(-2) across hosts"], "method": "Every value is calculated by DFT, and not measured, in the plane-wave PAW program VASP 6.6.1, and is in the meta-GGA r²SCAN unless it's under another method's name. The cell has 80 sites, on the lattice of r²SCAN in our DFT code, with one mean-value k-point, a cutoff of 500 eV and the PAW files C_GW_new, Ga_d_GW and O_GW_new. Its charge has a uniform background, and its forces no correction for that. Each run began with a rough one in PBEsol, from neutral atoms, whose mismatch in charge can set off a BRMIX warning there. The form and spin that it starts from were the lowest at this charge in HSE06, in a search of many sites, shapes and spins in our DFT code, on an earlier build, in which this charge is stable for some Fermi levels. That leaves out states whose carrier spreads into the host's bands. Such a search misses a lower form in about 4% of cases. r²SCAN relaxed that start, and moved the light atom (C#1) by ±0.02 Å along three axes. The other force constants began as the perfect supercell's in r²SCAN, with guessed springs for new bonds. Those that a local mode needs were then calculated, by further moves along it, until at least 95% of it lay along calculated moves. That analysis is by our own code. To compare methods, the screened hybrid HSE06 and the GGAs PBEsol and RPBE were each set to relax the defect in that cell, and to move it there along the highest of those modes, up to three (only the highest of a degenerate set), allowing for a small change in their shape. All keep that one lattice. Each method's own would change its values. There is no dispersion term, spin–orbit coupling, temperature or zero-point expansion of the lattice.", "lab_check": "For modes of heavier atoms, r²SCAN passed a check against 45 measured lines in semiconductors, with none in an oxide. It found no mode for one. Its harmonic values of the rest were 2.0% off on average and 9% at worst, and its changes between defects in one host were 8% off, with the right sign in 269 of the 270 that were over 3%. HSE06 was about 2% off, and PBEsol and RPBE 3 to 4% too low. Over both H and heavier atoms, 45 isotope shifts were 4.6% off. Most of the measured lines were read in abstracts, reviews and tables, and no mode in a gap of the host's bands was among them.", "known_error": "In 95 defects in oxides, nitrides and other crystals with wide gaps, a cell of about twice this size changed local modes by 0.5% on average and 2.6% at most, but for one that relaxed otherwise. A 2×2×2 k-mesh changed those of about 120 defects by 0.2% on average and 3% at most. Harder PAW files at 950 eV changed 115 defects' modes by 0.5% on average and 7% at most. Moving every atom changed three defects' by at most 0.2%. A mode near a band's edge can count as local in one cell and not in another, and one can be missed if it's weakly localised, above all in a gap, or if it lies mostly on a displaced neighbour. Under 1,000 cm⁻¹ HSE06's values, which come from its forces, are now and then rough. ", "definitions": "A local mode here lies outside the perfect crystal's phonon bands (over 1% above their top, or in a gap and 2.5% clear of them), and has at least 30% of its kinetic energy on the light atoms and their neighbours. The defect's other atoms may have modes of their own, which are given apart, and only where they were calculated and lie over 2% above the bands. The point group is that of the atoms within about 3 Å of the defect, to 0.05 Å. Modes that it makes degenerate are given as one, at their mean, since the cell's shape and its k-points can split them, and can lower the point group too. Wavenumbers are harmonic unless they're called anharmonic, and are for each element's commonest isotope. Whether a mode shows in infrared absorption or Raman scattering isn't calculated. A light atom's force constants and own wavenumbers are with every other atom held, along its three principal axes, and aren't lines of a spectrum. Its quartiles are those of the wavenumbers among which its kinetic energy along that axis is shared once all atoms move. Inside the host's bands these are rough, since they rest mostly on the perfect crystal's force constants, and are no sharp lines. A small v is a vacancy.", "notes": ["In the search this charge was not stable in r²SCAN, so it may not occur in equilibrium."], "structure_in_r²SCAN": {"shape": "One C lies on a 4-fold site of O, with 4 Ga at 1.86 to 1.95 Å.", "point_group": "Cs", "atoms_Å": {"C#1": "0.000 0.000 0.000", "Ga#2": "1.333 0.017 -1.300", "Ga#3": "-1.746 0.004 -0.802", "Ga#4": "-0.145 1.443 1.301", "Ga#5": "-0.152 -1.440 1.307"}, "largest_force_left_eV/Å": 0.007}, "electrons_in_r²SCAN": {"net_spin_μB": 0, "least_gap_within_one_spin_at_the_k_point_eV": 2.48, "energies_of_other_net_spins_above_it_unrelaxed_eV": {"2 μB": 2.69}}, "top_of_the_host's_phonon_bands_in_r²SCAN": "809 cm⁻¹, from the force constants of a perfect cell of 170 sites. Those lack the long-range field of the longest longitudinal optical waves, which may lie higher, or in a gap. Without that field a gap among the optical bands can also close, and a mode in it then isn't listed.", "local_modes": [{"r²SCAN_wavenumber_cm⁻¹": 926, "degeneracy": 1, "lies": "14% above the host's phonon bands", "motion": "It mainly stretches Ga#2–C#1.", "shares_of_its_kinetic_energy": {"C#1": 0.88, "Ga#2": 0.04}, "moves_for_a_longest_of_1": {"C#1": "-0.67 0.00 0.74", "Ga#2": "0.06 0.00 -0.06"}, "changes_of_bonds_with_those_moves": {"C#1–Ga#2": 1.09, "C#1–Ga#3": -0.32, "C#1–Ga#4": -0.58, "C#1–Ga#5": -0.59}, "isotopes_in_r²SCAN": [{"change": "¹³C in place of ¹²C at C#1", "wavenumber_cm⁻¹": 894, "shift_cm⁻¹": -31.8}], "by_method_cm⁻¹": {"r²SCAN": 926, "HSE06": 922, "PBEsol": 900, "RPBE": 925}, "methods'_range_as_%_of_their_mean": 2.8}], "light_atoms_in_r²SCAN": [{"atom": "C#1", "neighbours_Å": {"Ga#2": 1.863, "Ga#3": 1.921, "Ga#4": 1.948, "Ga#5": 1.951}, "principal_axes": [{"axis": "-0.67 0.00 0.74", "force_constant_eV/Å²": 34.5, "own_wavenumber_cm⁻¹": 884, "quartiles_cm⁻¹": [930, 930, 930]}, {"axis": "-0.74 -0.01 -0.67", "force_constant_eV/Å²": 22.9, "own_wavenumber_cm⁻¹": 721, "quartiles_cm⁻¹": [700, 760, 790]}, {"axis": "-0.01 1.00 0.00", "force_constant_eV/Å²": 19.4, "own_wavenumber_cm⁻¹": 662, "quartiles_cm⁻¹": [630, 680, 740]}]}], "bonds_by_method_Å": {"mean from C#1 to Ga#2 and Ga#3": {"r²SCAN": 1.892, "HSE06": 1.892, "PBEsol": 1.894, "RPBE": 1.891}}, "host_crystal": {"primitive_cell_Å": ["0.0000 3.0398 0.0000", "-1.3888 0.0000 5.6410", "6.1283 -1.5199 0.0022"], "supercell_matrices": {"80 sites": [[-1, 1, -1], [2, 0, -1], [-3, -1, -1]]}}, "run_times": ["r²SCAN relaxation, force constants and local modes, in VASP, in the small cell (80 atoms): 3,090 s on 16 vCPUs (Intel Xeon).", "HSE06 relaxation and displacements, in VASP, in the small cell (80 atoms): 3,874 s on 32 vCPUs (AMD EPYC).", "PBEsol relaxation and displacements, in VASP, in the small cell (80 atoms): 432 s on 16 vCPUs (AMD EPYC).", "RPBE relaxation and displacements, in VASP, in the small cell (80 atoms): 670 s on 16 vCPUs (AMD EPYC).", "r²SCAN single point at another spin, in VASP, in the small cell (80 atoms): 216 s on 16 vCPUs (AMD EPYC)."]}